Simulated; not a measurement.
{"property": "segregation of a dopant, solute or vacancy to a planar fault", "host": "Ru", "host_structure": "hcp", "fault": "coherent twin boundary on (1 0 -1 2)", "guest": "Pb on a site of Ru", "series": ["Guests on sites of Ru at the coherent twin boundary on (1 0 -1 2) in hcp Ru"], "definition": "A segregation energy is that of the cell with the guest at a site, less that with it at the reference, 8.2 Å from the fault's middle. A negative one means that the fault binds the guest. The crystal is mirrored across the boundary.", "method": "r²SCAN, with plane waves and PAW, in a fixed periodic cell of 264 sites, in which the faults lie 17 Å apart and the guest 10.3 Å from its images. The learned potential PET-MAD, which knows no charge, relaxed 15 starts, with the guest or its neighbours pushed off each site. r²SCAN relaxed every atom, from each ideal site, keeping each start's symmetry. The plane waves faded out smoothly about a cutoff of 450 eV, with Gaussian smearing of 0.2 eV, and energies are taken to zero width. It was relaxed on 3×3×1 k-points, and its energy is on 6×6×2. The DFT code's search for lower electronic states ran on each final structure, on the coarser mesh, and included magnetic ones. PBEsol and RPBE repeated the main sites as single points on r²SCAN's structures, at 360 and 360 eV. The structures were scaled by 0.996 for PBEsol and 1.011 for RPBE, which brings the pure host to that functional's own volume. There is no spin–orbit coupling, and no vibration or temperature. Neighbours are listed out to 3.22 Å, or to 1.22 times the nearest one's distance if that is more.", "known_errors": "These segregation energies haven't been checked against measurements. Wider or longer cells, or denser k-meshes, moved the energies of ten substitutional solutes in nonmagnetic elemental metals by 0.005 eV (5%) on average, and at most by 0.02. Larger cells weren't tried in compounds. A search with three times the starts and no symmetry changed one of 13 cases drawn at random, none of them an interstitial, by over 0.01 eV. That was Ni in TiN, by 0.06, which can leave its site in several directions. A metal's expansion is an estimate, corrected by the finer mesh's stress and a guessed stiffness, and can differ by 0.05 Å from its relaxed structure's.", "doubts": ["Some of these results are doubtful; see the notes after them."], "segregation_energy_on_the_tighter_site_in_the_fault's_middle_plane_eV": {"r2SCAN": 0.115, "PBEsol": 0.116, "RPBE": 0.119}, "agreement": "The methods agree on the sign. They span 0.004, or 3% of their mean size.", "lowest_site_near_the_fault": {"height_ang": 0.0, "segregation_energy_eV": {"r2SCAN": -0.774, "PBEsol": -0.794, "RPBE": -0.761}}, "sites": [{"height_ang": 0.0, "segregation_energy_eV": {"r2SCAN": 0.115, "PBEsol": 0.116, "RPBE": 0.119}, "r2SCAN": {"without_the_guest": {"neighbours_ang": "4 Ru at 2.530, 1 Ru at 2.589, 4 Ru at 2.641, 2 Ru at 2.704", "bader_charge_e": -0.01}, "neighbours_ang": "4 Ru at 2.631, 4 Ru at 2.708, 1 Ru at 2.748, 2 Ru at 2.816", "move_off_the_site_ang": 0.03, "bader_charge_e": 0.3, "segregation_on_the_coarser_mesh_eV": 0.114}}, {"height_ang": 0.0, "segregation_energy_eV": {"r2SCAN": -0.774, "PBEsol": -0.794, "RPBE": -0.761}, "r2SCAN": {"without_the_guest": {"neighbours_ang": "1 Ru at 2.589, 4 Ru at 2.669, 2 Ru at 2.704, 4 Ru at 2.928, 2 Ru at 2.934", "bader_charge_e": 0.01}, "neighbours_ang": "1 Ru at 2.669, 2 Ru at 2.767, 4 Ru at 2.805, 4 Ru at 3.012, 2 Ru at 3.017", "move_off_the_site_ang": 0.03, "bader_charge_e": 0.35, "segregation_on_the_coarser_mesh_eV": -0.758}}, {"height_ang": -1.31, "segregation_energy_eV": {"r2SCAN": -0.37}, "r2SCAN": {"without_the_guest": {"neighbours_ang": "1 Ru at 2.619, 2 Ru at 2.641, 2 Ru at 2.647, 2 Ru at 2.669, 2 Ru at 2.704, 2 Ru at 2.715, 1 Ru at 2.802", "bader_charge_e": -0.01}, "neighbours_ang": "2 Ru at 2.698, 3 Ru at 2.757, 2 Ru at 2.792, 2 Ru at 2.800, 2 Ru at 2.835, 1 Ru at 2.970", "move_off_the_site_ang": 0.1, "bader_charge_e": 0.32, "segregation_on_the_coarser_mesh_eV": -0.371}}, {"height_ang": -7.66, "segregation_energy_eV": {"r2SCAN": 0.035}, "r2SCAN": {"without_the_guest": {"neighbours_ang": "3 Ru at 2.635, 2 Ru at 2.644, 1 Ru at 2.652, 4 Ru at 2.704, 2 Ru at 2.709", "bader_charge_e": 0.0}, "neighbours_ang": "3 Ru at 2.736, 2 Ru at 2.749, 1 Ru at 2.759, 4 Ru at 2.784, 2 Ru at 2.788", "move_off_the_site_ang": 0.0, "bader_charge_e": 0.33, "segregation_on_the_coarser_mesh_eV": 0.033}}, {"height_ang": -8.18, "role": "the reference", "stands_at_eV": 0.0, "r2SCAN": {"without_the_guest": {"neighbours_ang": "4 Ru at 2.637, 2 Ru at 2.654, 2 Ru at 2.697, 2 Ru at 2.704, 2 Ru at 2.709", "bader_charge_e": 0.0}, "neighbours_ang": "1 Ru at 2.738, 1 Ru at 2.743, 4 Ru at 2.749, 2 Ru at 2.781, 4 Ru at 2.788", "move_off_the_site_ang": 0.0, "bader_charge_e": 0.33}}], "relaxation_volume_at_the_reference_from_the_cell's_pressure_r2SCAN_ang3": 8.1, "clean_fault_r2SCAN": {"energy_mJ_per_m2": 981, "expansion_along_the_normal_ang": 0.09, "volume_for_each_site_ang3": 13.57}, "perfect_crystal_r2SCAN": {"space_group": "P6_3/mmc (194)", "unstrained_cell_to_which_the_indices_refer": {"a_ang": 2.704, "b_ang": 2.704, "c_ang": 4.263, "alpha": 90.0, "beta": 90.0, "gamma": 120.0}, "bulk_modulus_at_fixed_shape_and_sites_GPa": 338}, "structures_r2SCAN": {"about": "The atoms are those nearest the guest, in Å from it, with z along the fault's normal.", "cell_ang": [[8.113, -6.333, 0.0], [8.113, 6.333, 0.0], [0.0, 0.0, 34.85]], "at_a_height_of_0.0_ang": ["Pb 0.000 0.000 0.000", "Ru -1.410 -0.933 -2.015", "Ru -1.410 -0.933 2.015", "Ru 1.410 -0.933 -2.015", "Ru 1.410 -0.933 2.015", "Ru -1.397 1.886 -1.353", "Ru -1.397 1.886 1.353", "Ru 1.397 1.886 -1.353", "Ru 1.397 1.886 1.353", "Ru 0.000 -2.748 0.000", "Ru 2.816 -0.019 0.000", "Ru -2.816 -0.019 0.000", "Ru 0.000 0.835 -3.447", "Ru 0.000 0.835 3.447", "Ru 0.000 3.741 0.000", "Ru 2.679 -2.613 0.000", "Ru -2.679 -2.613 0.000", "Ru 0.000 -2.901 -2.918", "Ru 0.000 -2.901 2.918", "Ru -2.702 0.853 -3.470", "Ru -2.702 0.853 3.470", "Ru 2.702 0.853 -3.470", "Ru 2.702 0.853 3.470", "Ru 0.000 3.429 -2.935", "Ru 0.000 3.429 2.935", "Ru 4.065 -0.913 -1.975", "Ru 4.065 -0.913 1.975", "Ru -4.065 -0.913 -1.975", "Ru -4.065 -0.913 1.975", "Ru -2.719 3.737 0.000"], "at_the_reference": ["Pb 0.000 0.000 0.000", "Ru 0.000 2.681 0.554", "Ru 0.000 -0.302 -2.727", "Ru -1.395 0.902 2.189", "Ru 1.395 0.902 2.189", "Ru 1.393 -2.092 -1.119", "Ru -1.393 -2.092 -1.119", "Ru 1.385 -1.793 1.613", "Ru -1.385 -1.793 1.613", "Ru 2.786 0.005 -0.003", "Ru -2.786 0.005 -0.003", "Ru -1.398 1.777 -1.634", "Ru 1.398 1.777 -1.634", "Ru 0.000 -0.861 3.662", "Ru -2.701 2.591 0.528", "Ru 2.701 2.591 0.528", "Ru 0.000 -3.751 0.517", "Ru 2.703 -0.287 -2.634", "Ru -2.703 -0.287 -2.634", "Ru 0.000 2.875 3.166", "Ru 0.000 -2.874 -3.174", "Ru 2.707 -0.863 3.674", "Ru -2.707 -0.863 3.674", "Ru -1.352 4.327 -1.063", "Ru 1.352 4.327 -1.063", "Ru 2.707 -3.757 0.519", "Ru -2.707 -3.757 0.519", "Ru -4.061 0.864 2.119", "Ru 4.061 0.864 2.119", "Ru 4.062 -2.025 -1.079"]}, "notes_on_the_results": {"doubts": ["The two farthest sites differ by 0.035 eV, or 5% of the largest energy near the fault, so the reference is that uncertain."]}, "run_times": ["r²SCAN relaxation of the perfect crystal, in the DFT code (2 atoms): 19 s on 8 vCPUs (AMD EPYC).", "a search of a boundary's structures on the learned potential PET-MAD (44 atoms): 78 s on 16 vCPUs (AMD EPYC).", "r²SCAN relaxation of a fault, with single points of it and of the perfect crystal, in the DFT code (44 atoms): 1,285 s on 16 vCPUs (AMD EPYC).", "a search of a guest's sites and forms on the learned potential PET-MAD (264 atoms): 80 s on 16 vCPUs (Intel Xeon).", "r²SCAN runs of the wide cell without a guest, in the DFT code, 2 runs (264 atoms): 467 to 813 s each on 16 vCPUs (AMD EPYC).", "r²SCAN relaxation and single point of a guest at one site, in the DFT code, 5 runs (264 atoms): 159 to 193 s each on one H200.", "PBEsol search for the perfect crystal's volume, in the DFT code (2 atoms): 7 s on 8 vCPUs (AMD EPYC).", "PBEsol single points on r²SCAN's structures, in the DFT code, 3 runs (264 atoms): 1,774 to 2,074 s each on 32 vCPUs (AMD EPYC, Intel Xeon).", "RPBE search for the perfect crystal's volume, in the DFT code (2 atoms): 9 s on 8 vCPUs (AMD EPYC).", "RPBE single points on r²SCAN's structures, in the DFT code, 3 runs (264 atoms): 1,689 to 3,438 s each on 32 vCPUs (AMD EPYC, Intel Xeon)."]}